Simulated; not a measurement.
{"series": "Thermal ALD from Ir(MeCp)(cod) and O3", "what_changes": "the film or its face", "about": "These values are gathered from the members' own records, and the series may have further members that aren't given here. A pair of members is compared in the methods that have both. The methods disagree on it if two put it in opposite orders, each by more than any stated margin, and it's otherwise too close to tell if one is within that margin. Signs are counted likewise. A percentage is null where the mean size is within the margin. Agreement between methods doesn't show that they're right.", "quantities": [{"quantity": "the lowest temperature at which the film grows, limited or not, in K", "methods_and_checks": ["Our own mean-field simulations of thermal ALD on one face of the film, every 25 °C from 50 to 650 °C, with rate constants from plane-wave DFT: rev-vdW-DF2's structures and vibrations, and each functional's single points. Doses are 10 Pa of the precursor for 2 s and 100 Pa of each co-reactant for 10 s. optB88-vdW is close kin to rev-vdW-DF2, and RPBE has no dispersion, which can give a molecule a false barrier to landing. The model has only the film's own surface and buries free carbon only where a quantity says so, so it can miss the decomposition that ends a real window. It assumes that by-products never return, so that an uphill cycle can run, that a dose of Si or B limits itself, and that just one layer of a compound film can react in a cycle, and mixes freely. It also assumes that H and a co-reactant's own species don't crowd the precursor's, though in DFT's layers they do. Many windows rest on that, so a note gives rev-vdW-DF2's value with shared crowding where it differs. Each cycle has its own list of steps, whose choice can change a carbon-bearing precursor's growth hundreds of times, and decide whether there is any. A full layer can jam, since a step's products need their whole size in it, which can give a false lack of growth. Growth can be very sensitive to those sizes: making one residue 7% smaller cut one cycle's a hundredfold, and giving fragments that differ only in H their own sizes, in place of one, moved some onsets by over 200 K, in several functionals alike. Growth counts as the film's where it's near its composition, the precursor doesn't go on depositing with its residues, and no one foreign solid stays favoured, with over one atom a nm² of its foreign elements on the face, through all the doses (in unlimited growth, the precursor's) of the last cycle, or of most of the last ones where they swing. One usually is after some dose, so a real film may be impure. Growth doesn't count as self-limited where a longer dose of the precursor, or of a co-reactant with Al or Zn, was found to raise the deposit steeply, to several layers. All four functionals put every checked deposition from a halide, a carbonyl or RuO4 too far uphill, by about half of its enthalpy's mean size, so a lack of growth, or etching, may be false even where they agree. This model missed our pass mark against published processes (70% of each outcome right, and temperatures within 50 K, better than guessing their median and 75% in order). So did an earlier version, whose cases guided its changes. It ran at its own doses, on flat faces, and is fitted to no case, but wasn't built blind to any. Growth counted, self-limited or not, at any temperature that the paper tried, unless one foreign solid stayed favoured. The figures are rev-vdW-DF2's. Its new cases are too few for a pass. Of 6 processes that grew the metal, it grew it in 3, but all of those are just old cases with one more dose. In 6 that grew an oxide or a nitride, it grew no metal, but nothing else either. For 7 precursors, its temperatures of decomposition were a mean 219 K from the published ones (42% of the absolute temperature; +162 K with its sign), or 120 K (23%; +40 K) if their carbon can become graphite, against 85 K for guessing their median. Many of the published ones are only upper bounds, and one is disputed. On the old cases, which are no test of the changes, it grew the metal in 19 of the 24 that did (RPBE in 4, and rev-vdW-DF2 in 2 if every adsorbate crowds every other), and wrongly in 3 of the 11 that didn't. It was off by 78 K (16%; +58 K) in 18 lowest reported temperatures of growth, against 47 K for guessing, and by 267 K (50%; +255 K) in 8 of decomposition, or 126 K (24%; +37 K) with graphite, against 86 K. Temperatures outside 50 to 650 °C count as those ends, and without graphite 9 of the 15 precursors didn't decompose below 650 °C. Most of the processes that grew the metal burn the ligands of Ru, Rh or Ir, and none confirms the model's growth from a chloride, or of a silicide or an aluminide. The model also missed our pass mark on published processes for Co, Cu, Ni, Pt, W and four nitrides, with no silicide or aluminide among them. They were listed beforehand, but the model was then changed after runs on closely related cycles, and a few weren't calculated. In rev-vdW-DF2 it grew the metal in 13 of 15 that did (7 if every adsorbate crowds every other, and 4 in RPBE), though two of those were only a Cu precursor's own decomposition. The count stayed at 13 until more of nitrogen's steps were added, which made it 14, but that came after these results had been seen, so the gain is no test. It grew the metal in just 2 of 12 more that had been set aside as poorer tests. It grew a conducting nitride in 2 of 10 that did, and only from 450 °C. Of 28 that gave an oxide, another nitride or nothing, it wrongly grew the conductor in 11 (4 with that crowding), and nothing in 14. With O₂ or O₃ as the only co-reactant, all 12 processes of Co, Cu, Ni and W really gave oxides, but it gave the metal in 7. It was off by a mean 122 K (23% of the absolute temperature; +89 K with its sign) in 11 lowest reported temperatures of growth, most of all on the nitrides, against 79 K for guessing their median. In 11 temperatures of decomposition, many only bounds and none on Cu or Ni, it was off by 264 K (51%; +264 K), or 135 K (26%; +84 K) with graphite, against 66 K. Those figures count as 650 °C the 2 that didn't grow below that, and the 7 that didn't decompose (1 with graphite)."], "members": [{"member": "Ir(100)", "note": "None up to 923 K in RPBE. With shared crowding, none. At 300 °C rev-vdW-DF2 favours solid C after Ir(MeCp)(cod), by 0.84 eV an atom; and IrO2 after O3, by 0.43 eV an atom. The model keeps such atoms on top, for another dose to remove, so a real film may be less pure, or that solid. The precursor's carbon has no sink in the model's main runs, so any that stays shuts the face, and limits the growth by assumption. A lack of deposition by the precursor alone, or a window's upper end, is therefore no sign that it's stable. In the other limit, if its carbon can also become graphite with no barrier, which may be too easy, the precursor alone first goes on depositing at 325 °C in rev-vdW-DF2. Only bare C atoms and chains become graphite, so any other fragments can jam the face, and delay that by over 100 K. IrO2 or IrO3 leaves as fast as its vapour pressure in the model allows at 325 to 650 °C in rev-vdW-DF2; 500 to 650 °C in r²SCAN+rVV10; 350 to 650 °C in optB88-vdW. That rate is an upper bound, and the pressure can be several powers of ten off, so any etching, onset or end of growth there is unsure. At 250 °C in r²SCAN+rVV10; 225 °C in optB88-vdW the cycles don't settle, but swing, and their mean is given. Such swings need the model's uniform layer, and may not be real. Up to 400 °C the film is etched as IrO3 in only some functionals (375 to 400 °C in rev-vdW-DF2; 400 °C in optB88-vdW; 50 to 400 °C in RPBE), so that may be their error. At 50 °C that gas's vapour pressure is about 1e-21 Pa in rev-vdW-DF2, 1e-30 Pa in r²SCAN+rVV10, 1e-22 Pa in optB88-vdW and 1e2 Pa in RPBE.", "rev-vdW-DF2": 498.0, "r²SCAN+rVV10": 523.0, "optB88-vdW": 498.0}, {"member": "Ir(111)", "note": "None up to 923 K in RPBE. With shared crowding, none. At 350 °C rev-vdW-DF2 favours solid C after Ir(MeCp)(cod), by 0.85 eV an atom; and IrO2 after O3, by 0.95 eV an atom. The model keeps such atoms on top, for another dose to remove, so a real film may be less pure, or that solid. The precursor's carbon has no sink in the model's main runs, so any that stays shuts the face, and limits the growth by assumption. A lack of deposition by the precursor alone, or a window's upper end, is therefore no sign that it's stable. In the other limit, if its carbon can also become graphite with no barrier, which may be too easy, the precursor alone first goes on depositing at 400 °C in rev-vdW-DF2. Only bare C atoms and chains become graphite, so any other fragments can jam the face, and delay that by over 100 K. IrO2 or IrO3 leaves as fast as its vapour pressure in the model allows at 325 to 350 and 425 to 650 °C in rev-vdW-DF2; 500 to 650 °C in r²SCAN+rVV10; 325 to 650 °C in optB88-vdW. That rate is an upper bound, and the pressure can be several powers of ten off, so any etching, onset or end of growth there is unsure. Up to 400 °C the film is etched as IrO3 in only some functionals (400 °C in rev-vdW-DF2; 400 °C in optB88-vdW; 50 to 400 °C in RPBE), so that may be their error. At 50 °C that gas's vapour pressure is about 1e-21 Pa in rev-vdW-DF2, 1e-30 Pa in r²SCAN+rVV10, 1e-22 Pa in optB88-vdW and 1e2 Pa in RPBE. Near or below the simulated amounts of O*, DFT's layers rebuild the face or react, so their saturation is unsure, and a real face may go on reacting.", "rev-vdW-DF2": 573.0, "r²SCAN+rVV10": 598.0, "optB88-vdW": 573.0}, {"member": "Ir(211)", "note": "None up to 923 K in RPBE. With shared crowding, none. The cycles already deposit from 473 K in optB88-vdW (solid IrO2), and only the favouring of that solid keeps this from counting. How much of it would form wasn't calculated. At 300 °C rev-vdW-DF2 favours solid C after Ir(MeCp)(cod), by 0.86 eV an atom; and IrO2 after O3, by 1.06 eV an atom. The model keeps such atoms on top, for another dose to remove, so a real film may be less pure, or that solid. In the model all sites are alike, and each fragment and top has the best place that was found, so on this face every site can act as the step's edge, and the terraces have no paths of their own. As the precursor lands, a ligand already lets go of much of its hold on the metal, so its binding includes that, and its first barriers aren't those of the whole molecule. Whether a search finds such a form is partly chance, and can make similar precursors' binding differ by over 2 eV. The precursor's carbon has no sink in the model's main runs, so any that stays shuts the face, and limits the growth by assumption. A lack of deposition by the precursor alone, or a window's upper end, is therefore no sign that it's stable. In the other limit, if its carbon can also become graphite with no barrier, which may be too easy, the precursor alone first goes on depositing at 375 °C in rev-vdW-DF2. Only bare C atoms and chains become graphite, so any other fragments can jam the face, and delay that by over 100 K. IrO2 or IrO3 leaves as fast as its vapour pressure in the model allows at 325 and 400 to 650 °C in rev-vdW-DF2; 500 to 650 °C in r²SCAN+rVV10; 325 to 650 °C in optB88-vdW; 75 °C in RPBE. That rate is an upper bound, and the pressure can be several powers of ten off, so any etching, onset or end of growth there is unsure. At 275 °C in r²SCAN+rVV10; 200 °C in optB88-vdW the cycles don't settle, but swing, and their mean is given. Such swings need the model's uniform layer, and may not be real. Up to 400 °C the film is etched as IrO3 in only some functionals (400 °C in rev-vdW-DF2; 400 °C in optB88-vdW; 50 to 400 °C in RPBE), so that may be their error. At 50 °C that gas's vapour pressure is about 1e-21 Pa in rev-vdW-DF2, 1e-30 Pa in r²SCAN+rVV10, 1e-22 Pa in optB88-vdW and 1e2 Pa in RPBE. In rev-vdW-DF2 at 50 to 75, 125, 175 to 225 and 325 to 475 °C the cycles leave over 1.5 units of adsorbed oxide on each nm². It's crowded by its footprint, a rough rule on which the growth can depend strongly. Near or below the simulated amounts of O*, DFT's layers rebuild the face or react, so their saturation is unsure, and a real face may go on reacting.", "rev-vdW-DF2": 448.0, "r²SCAN+rVV10": 473.0, "optB88-vdW": 498.0}], "agreement": {"margin": 25.0, "all methods": {"on_each_member's_sign": {"agree": 3, "disagree": 0}, "on_each_pair's_order": {"agree": 2, "disagree": 0, "too_close_to_tell": 1}}, "r²SCAN+rVV10 against rev-vdW-DF2": {"on_each_member's_sign": {"agree": 3, "disagree": 0}, "on_each_pair's_order": {"agree": 3, "disagree": 0}, "mean_difference": 25.0, "mean_absolute_difference_as_percent_of_the_mean_size": 4.9, "mean_absolute_difference_in_changes_between_members_as_percent_of_their_mean_size": 0.0}, "optB88-vdW against rev-vdW-DF2": {"on_each_member's_sign": {"agree": 3, "disagree": 0}, "on_each_pair's_order": {"agree": 2, "disagree": 0, "too_close_to_tell": 1}, "mean_difference": 16.7, "mean_absolute_difference_as_percent_of_the_mean_size": 3.3, "mean_absolute_difference_in_changes_between_members_as_percent_of_their_mean_size": 40.0}}}, {"quantity": "the lowest temperature at which one dose of the precursor by itself leaves a C atom a nm² in broken ligands, in K", "methods_and_checks": ["Our own mean-field simulations of thermal ALD on one face of the film, every 25 °C from 50 to 650 °C, with rate constants from plane-wave DFT: rev-vdW-DF2's structures and vibrations, and each functional's single points. Doses are 10 Pa of the precursor for 2 s and 100 Pa of each co-reactant for 10 s. optB88-vdW is close kin to rev-vdW-DF2, and RPBE has no dispersion, which can give a molecule a false barrier to landing. The model has only the film's own surface and buries free carbon only where a quantity says so, so it can miss the decomposition that ends a real window. It assumes that by-products never return, so that an uphill cycle can run, that a dose of Si or B limits itself, and that just one layer of a compound film can react in a cycle, and mixes freely. It also assumes that H and a co-reactant's own species don't crowd the precursor's, though in DFT's layers they do. Many windows rest on that, so a note gives rev-vdW-DF2's value with shared crowding where it differs. Each cycle has its own list of steps, whose choice can change a carbon-bearing precursor's growth hundreds of times, and decide whether there is any. A full layer can jam, since a step's products need their whole size in it, which can give a false lack of growth. Growth can be very sensitive to those sizes: making one residue 7% smaller cut one cycle's a hundredfold, and giving fragments that differ only in H their own sizes, in place of one, moved some onsets by over 200 K, in several functionals alike. Growth counts as the film's where it's near its composition, the precursor doesn't go on depositing with its residues, and no one foreign solid stays favoured, with over one atom a nm² of its foreign elements on the face, through all the doses (in unlimited growth, the precursor's) of the last cycle, or of most of the last ones where they swing. One usually is after some dose, so a real film may be impure. Growth doesn't count as self-limited where a longer dose of the precursor, or of a co-reactant with Al or Zn, was found to raise the deposit steeply, to several layers. All four functionals put every checked deposition from a halide, a carbonyl or RuO4 too far uphill, by about half of its enthalpy's mean size, so a lack of growth, or etching, may be false even where they agree. This model missed our pass mark against published processes (70% of each outcome right, and temperatures within 50 K, better than guessing their median and 75% in order). So did an earlier version, whose cases guided its changes. It ran at its own doses, on flat faces, and is fitted to no case, but wasn't built blind to any. Growth counted, self-limited or not, at any temperature that the paper tried, unless one foreign solid stayed favoured. The figures are rev-vdW-DF2's. Its new cases are too few for a pass. Of 6 processes that grew the metal, it grew it in 3, but all of those are just old cases with one more dose. In 6 that grew an oxide or a nitride, it grew no metal, but nothing else either. For 7 precursors, its temperatures of decomposition were a mean 219 K from the published ones (42% of the absolute temperature; +162 K with its sign), or 120 K (23%; +40 K) if their carbon can become graphite, against 85 K for guessing their median. Many of the published ones are only upper bounds, and one is disputed. On the old cases, which are no test of the changes, it grew the metal in 19 of the 24 that did (RPBE in 4, and rev-vdW-DF2 in 2 if every adsorbate crowds every other), and wrongly in 3 of the 11 that didn't. It was off by 78 K (16%; +58 K) in 18 lowest reported temperatures of growth, against 47 K for guessing, and by 267 K (50%; +255 K) in 8 of decomposition, or 126 K (24%; +37 K) with graphite, against 86 K. Temperatures outside 50 to 650 °C count as those ends, and without graphite 9 of the 15 precursors didn't decompose below 650 °C. Most of the processes that grew the metal burn the ligands of Ru, Rh or Ir, and none confirms the model's growth from a chloride, or of a silicide or an aluminide. The model also missed our pass mark on published processes for Co, Cu, Ni, Pt, W and four nitrides, with no silicide or aluminide among them. They were listed beforehand, but the model was then changed after runs on closely related cycles, and a few weren't calculated. In rev-vdW-DF2 it grew the metal in 13 of 15 that did (7 if every adsorbate crowds every other, and 4 in RPBE), though two of those were only a Cu precursor's own decomposition. The count stayed at 13 until more of nitrogen's steps were added, which made it 14, but that came after these results had been seen, so the gain is no test. It grew the metal in just 2 of 12 more that had been set aside as poorer tests. It grew a conducting nitride in 2 of 10 that did, and only from 450 °C. Of 28 that gave an oxide, another nitride or nothing, it wrongly grew the conductor in 11 (4 with that crowding), and nothing in 14. With O₂ or O₃ as the only co-reactant, all 12 processes of Co, Cu, Ni and W really gave oxides, but it gave the metal in 7. It was off by a mean 122 K (23% of the absolute temperature; +89 K with its sign) in 11 lowest reported temperatures of growth, most of all on the nitrides, against 79 K for guessing their median. In 11 temperatures of decomposition, many only bounds and none on Cu or Ni, it was off by 264 K (51%; +264 K), or 135 K (26%; +84 K) with graphite, against 66 K. Those figures count as 650 °C the 2 that didn't grow below that, and the 7 that didn't decompose (1 with graphite)."], "members": [{"member": "Ir(100)", "note": "None up to 923 K in RPBE. Perhaps lower in rev-vdW-DF2, r²SCAN+rVV10 and optB88-vdW. The precursor's carbon has no sink in the model's main runs, so any that stays shuts the face, and limits the growth by assumption. A lack of deposition by the precursor alone, or a window's upper end, is therefore no sign that it's stable. In the other limit, if its carbon can also become graphite with no barrier, which may be too easy, the precursor alone first goes on depositing at 325 °C in rev-vdW-DF2. Only bare C atoms and chains become graphite, so any other fragments can jam the face, and delay that by over 100 K.", "rev-vdW-DF2": 323.0, "r²SCAN+rVV10": 323.0, "optB88-vdW": 323.0}, {"member": "Ir(111)", "note": "None up to 923 K in RPBE. Perhaps lower in rev-vdW-DF2, r²SCAN+rVV10 and optB88-vdW. The precursor's carbon has no sink in the model's main runs, so any that stays shuts the face, and limits the growth by assumption. A lack of deposition by the precursor alone, or a window's upper end, is therefore no sign that it's stable. In the other limit, if its carbon can also become graphite with no barrier, which may be too easy, the precursor alone first goes on depositing at 400 °C in rev-vdW-DF2. Only bare C atoms and chains become graphite, so any other fragments can jam the face, and delay that by over 100 K.", "rev-vdW-DF2": 323.0, "r²SCAN+rVV10": 323.0, "optB88-vdW": 323.0}, {"member": "Ir(211)", "note": "Perhaps lower in rev-vdW-DF2, r²SCAN+rVV10, optB88-vdW and RPBE. In the model all sites are alike, and each fragment and top has the best place that was found, so on this face every site can act as the step's edge, and the terraces have no paths of their own. As the precursor lands, a ligand already lets go of much of its hold on the metal, so its binding includes that, and its first barriers aren't those of the whole molecule. Whether a search finds such a form is partly chance, and can make similar precursors' binding differ by over 2 eV. The precursor's carbon has no sink in the model's main runs, so any that stays shuts the face, and limits the growth by assumption. A lack of deposition by the precursor alone, or a window's upper end, is therefore no sign that it's stable. In the other limit, if its carbon can also become graphite with no barrier, which may be too easy, the precursor alone first goes on depositing at 375 °C in rev-vdW-DF2. Only bare C atoms and chains become graphite, so any other fragments can jam the face, and delay that by over 100 K.", "rev-vdW-DF2": 323.0, "r²SCAN+rVV10": 323.0, "optB88-vdW": 323.0, "RPBE": 323.0}], "agreement": {"margin": 25.0, "all methods but RPBE": {"on_each_member's_sign": {"agree": 3, "disagree": 0}, "on_each_pair's_order": {"agree": 0, "disagree": 0, "too_close_to_tell": 3}}, "all methods": {"on_each_member's_sign": {"agree": 3, "disagree": 0}, "on_each_pair's_order": {"agree": 0, "disagree": 0, "too_close_to_tell": 3}}, "r²SCAN+rVV10 against rev-vdW-DF2": {"on_each_member's_sign": {"agree": 3, "disagree": 0}, "on_each_pair's_order": {"agree": 0, "disagree": 0, "too_close_to_tell": 3}, "mean_difference": 0.0, "mean_absolute_difference_as_percent_of_the_mean_size": 0.0, "mean_absolute_difference_in_changes_between_members_as_percent_of_their_mean_size": null}, "optB88-vdW against rev-vdW-DF2": {"on_each_member's_sign": {"agree": 3, "disagree": 0}, "on_each_pair's_order": {"agree": 0, "disagree": 0, "too_close_to_tell": 3}, "mean_difference": 0.0, "mean_absolute_difference_as_percent_of_the_mean_size": 0.0, "mean_absolute_difference_in_changes_between_members_as_percent_of_their_mean_size": null}}}, {"quantity": "the lowest temperature at which the precursor by itself goes on depositing if its carbon can also become graphite with no barrier, in K", "methods_and_checks": ["Our own mean-field simulations of thermal ALD on one face of the film, every 25 °C from 50 to 650 °C, with rate constants from plane-wave DFT: rev-vdW-DF2's structures and vibrations, and each functional's single points. Doses are 10 Pa of the precursor for 2 s and 100 Pa of each co-reactant for 10 s. optB88-vdW is close kin to rev-vdW-DF2, and RPBE has no dispersion, which can give a molecule a false barrier to landing. The model has only the film's own surface and buries free carbon only where a quantity says so, so it can miss the decomposition that ends a real window. It assumes that by-products never return, so that an uphill cycle can run, that a dose of Si or B limits itself, and that just one layer of a compound film can react in a cycle, and mixes freely. It also assumes that H and a co-reactant's own species don't crowd the precursor's, though in DFT's layers they do. Many windows rest on that, so a note gives rev-vdW-DF2's value with shared crowding where it differs. Each cycle has its own list of steps, whose choice can change a carbon-bearing precursor's growth hundreds of times, and decide whether there is any. A full layer can jam, since a step's products need their whole size in it, which can give a false lack of growth. Growth can be very sensitive to those sizes: making one residue 7% smaller cut one cycle's a hundredfold, and giving fragments that differ only in H their own sizes, in place of one, moved some onsets by over 200 K, in several functionals alike. Growth counts as the film's where it's near its composition, the precursor doesn't go on depositing with its residues, and no one foreign solid stays favoured, with over one atom a nm² of its foreign elements on the face, through all the doses (in unlimited growth, the precursor's) of the last cycle, or of most of the last ones where they swing. One usually is after some dose, so a real film may be impure. Growth doesn't count as self-limited where a longer dose of the precursor, or of a co-reactant with Al or Zn, was found to raise the deposit steeply, to several layers. All four functionals put every checked deposition from a halide, a carbonyl or RuO4 too far uphill, by about half of its enthalpy's mean size, so a lack of growth, or etching, may be false even where they agree. This model missed our pass mark against published processes (70% of each outcome right, and temperatures within 50 K, better than guessing their median and 75% in order). So did an earlier version, whose cases guided its changes. It ran at its own doses, on flat faces, and is fitted to no case, but wasn't built blind to any. Growth counted, self-limited or not, at any temperature that the paper tried, unless one foreign solid stayed favoured. The figures are rev-vdW-DF2's. Its new cases are too few for a pass. Of 6 processes that grew the metal, it grew it in 3, but all of those are just old cases with one more dose. In 6 that grew an oxide or a nitride, it grew no metal, but nothing else either. For 7 precursors, its temperatures of decomposition were a mean 219 K from the published ones (42% of the absolute temperature; +162 K with its sign), or 120 K (23%; +40 K) if their carbon can become graphite, against 85 K for guessing their median. Many of the published ones are only upper bounds, and one is disputed. On the old cases, which are no test of the changes, it grew the metal in 19 of the 24 that did (RPBE in 4, and rev-vdW-DF2 in 2 if every adsorbate crowds every other), and wrongly in 3 of the 11 that didn't. It was off by 78 K (16%; +58 K) in 18 lowest reported temperatures of growth, against 47 K for guessing, and by 267 K (50%; +255 K) in 8 of decomposition, or 126 K (24%; +37 K) with graphite, against 86 K. Temperatures outside 50 to 650 °C count as those ends, and without graphite 9 of the 15 precursors didn't decompose below 650 °C. Most of the processes that grew the metal burn the ligands of Ru, Rh or Ir, and none confirms the model's growth from a chloride, or of a silicide or an aluminide. The model also missed our pass mark on published processes for Co, Cu, Ni, Pt, W and four nitrides, with no silicide or aluminide among them. They were listed beforehand, but the model was then changed after runs on closely related cycles, and a few weren't calculated. In rev-vdW-DF2 it grew the metal in 13 of 15 that did (7 if every adsorbate crowds every other, and 4 in RPBE), though two of those were only a Cu precursor's own decomposition. The count stayed at 13 until more of nitrogen's steps were added, which made it 14, but that came after these results had been seen, so the gain is no test. It grew the metal in just 2 of 12 more that had been set aside as poorer tests. It grew a conducting nitride in 2 of 10 that did, and only from 450 °C. Of 28 that gave an oxide, another nitride or nothing, it wrongly grew the conductor in 11 (4 with that crowding), and nothing in 14. With O₂ or O₃ as the only co-reactant, all 12 processes of Co, Cu, Ni and W really gave oxides, but it gave the metal in 7. It was off by a mean 122 K (23% of the absolute temperature; +89 K with its sign) in 11 lowest reported temperatures of growth, most of all on the nitrides, against 79 K for guessing their median. In 11 temperatures of decomposition, many only bounds and none on Cu or Ni, it was off by 264 K (51%; +264 K), or 135 K (26%; +84 K) with graphite, against 66 K. Those figures count as 650 °C the 2 that didn't grow below that, and the 7 that didn't decompose (1 with graphite)."], "members": [{"member": "Ir(100)", "note": "No temperature can be given in RPBE. The precursor's carbon has no sink in the model's main runs, so any that stays shuts the face, and limits the growth by assumption. A lack of deposition by the precursor alone, or a window's upper end, is therefore no sign that it's stable. In the other limit, if its carbon can also become graphite with no barrier, which may be too easy, the precursor alone first goes on depositing at 325 °C in rev-vdW-DF2. Only bare C atoms and chains become graphite, so any other fragments can jam the face, and delay that by over 100 K.", "rev-vdW-DF2": 598.0, "r²SCAN+rVV10": 623.0, "optB88-vdW": 598.0}, {"member": "Ir(111)", "note": "No temperature can be given in RPBE. With shared crowding, 648 K. The precursor's carbon has no sink in the model's main runs, so any that stays shuts the face, and limits the growth by assumption. A lack of deposition by the precursor alone, or a window's upper end, is therefore no sign that it's stable. In the other limit, if its carbon can also become graphite with no barrier, which may be too easy, the precursor alone first goes on depositing at 400 °C in rev-vdW-DF2. Only bare C atoms and chains become graphite, so any other fragments can jam the face, and delay that by over 100 K.", "rev-vdW-DF2": 673.0, "r²SCAN+rVV10": 673.0, "optB88-vdW": 773.0}, {"member": "Ir(211)", "note": "In the model all sites are alike, and each fragment and top has the best place that was found, so on this face every site can act as the step's edge, and the terraces have no paths of their own. As the precursor lands, a ligand already lets go of much of its hold on the metal, so its binding includes that, and its first barriers aren't those of the whole molecule. Whether a search finds such a form is partly chance, and can make similar precursors' binding differ by over 2 eV. The precursor's carbon has no sink in the model's main runs, so any that stays shuts the face, and limits the growth by assumption. A lack of deposition by the precursor alone, or a window's upper end, is therefore no sign that it's stable. In the other limit, if its carbon can also become graphite with no barrier, which may be too easy, the precursor alone first goes on depositing at 375 °C in rev-vdW-DF2. Only bare C atoms and chains become graphite, so any other fragments can jam the face, and delay that by over 100 K.", "rev-vdW-DF2": 648.0, "r²SCAN+rVV10": 673.0, "optB88-vdW": 648.0, "RPBE": 548.0}], "agreement": {"margin": 25.0, "all methods but RPBE": {"on_each_member's_sign": {"agree": 3, "disagree": 0}, "on_each_pair's_order": {"agree": 2, "disagree": 0, "too_close_to_tell": 1}}, "all methods": {"on_each_member's_sign": {"agree": 3, "disagree": 0}, "on_each_pair's_order": {"agree": 2, "disagree": 0, "too_close_to_tell": 1}}, "r²SCAN+rVV10 against rev-vdW-DF2": {"on_each_member's_sign": {"agree": 3, "disagree": 0}, "on_each_pair's_order": {"agree": 2, "disagree": 0, "too_close_to_tell": 1}, "mean_difference": 16.7, "mean_absolute_difference_as_percent_of_the_mean_size": 2.6, "mean_absolute_difference_in_changes_between_members_as_percent_of_their_mean_size": 33.3}, "optB88-vdW against rev-vdW-DF2": {"on_each_member's_sign": {"agree": 3, "disagree": 0}, "on_each_pair's_order": {"agree": 2, "disagree": 0, "too_close_to_tell": 1}, "mean_difference": 33.3, "mean_absolute_difference_as_percent_of_the_mean_size": 5.2, "mean_absolute_difference_in_changes_between_members_as_percent_of_their_mean_size": 133.3}}}, {"quantity": "the width of the film's window of self-limited growth up to 400 °C, in K (25 for each temperature in it)", "methods_and_checks": ["Our own mean-field simulations of thermal ALD on one face of the film, every 25 °C from 50 to 650 °C, with rate constants from plane-wave DFT: rev-vdW-DF2's structures and vibrations, and each functional's single points. Doses are 10 Pa of the precursor for 2 s and 100 Pa of each co-reactant for 10 s. optB88-vdW is close kin to rev-vdW-DF2, and RPBE has no dispersion, which can give a molecule a false barrier to landing. The model has only the film's own surface and buries free carbon only where a quantity says so, so it can miss the decomposition that ends a real window. It assumes that by-products never return, so that an uphill cycle can run, that a dose of Si or B limits itself, and that just one layer of a compound film can react in a cycle, and mixes freely. It also assumes that H and a co-reactant's own species don't crowd the precursor's, though in DFT's layers they do. Many windows rest on that, so a note gives rev-vdW-DF2's value with shared crowding where it differs. Each cycle has its own list of steps, whose choice can change a carbon-bearing precursor's growth hundreds of times, and decide whether there is any. A full layer can jam, since a step's products need their whole size in it, which can give a false lack of growth. Growth can be very sensitive to those sizes: making one residue 7% smaller cut one cycle's a hundredfold, and giving fragments that differ only in H their own sizes, in place of one, moved some onsets by over 200 K, in several functionals alike. Growth counts as the film's where it's near its composition, the precursor doesn't go on depositing with its residues, and no one foreign solid stays favoured, with over one atom a nm² of its foreign elements on the face, through all the doses (in unlimited growth, the precursor's) of the last cycle, or of most of the last ones where they swing. One usually is after some dose, so a real film may be impure. Growth doesn't count as self-limited where a longer dose of the precursor, or of a co-reactant with Al or Zn, was found to raise the deposit steeply, to several layers. All four functionals put every checked deposition from a halide, a carbonyl or RuO4 too far uphill, by about half of its enthalpy's mean size, so a lack of growth, or etching, may be false even where they agree. This model missed our pass mark against published processes (70% of each outcome right, and temperatures within 50 K, better than guessing their median and 75% in order). So did an earlier version, whose cases guided its changes. It ran at its own doses, on flat faces, and is fitted to no case, but wasn't built blind to any. Growth counted, self-limited or not, at any temperature that the paper tried, unless one foreign solid stayed favoured. The figures are rev-vdW-DF2's. Its new cases are too few for a pass. Of 6 processes that grew the metal, it grew it in 3, but all of those are just old cases with one more dose. In 6 that grew an oxide or a nitride, it grew no metal, but nothing else either. For 7 precursors, its temperatures of decomposition were a mean 219 K from the published ones (42% of the absolute temperature; +162 K with its sign), or 120 K (23%; +40 K) if their carbon can become graphite, against 85 K for guessing their median. Many of the published ones are only upper bounds, and one is disputed. On the old cases, which are no test of the changes, it grew the metal in 19 of the 24 that did (RPBE in 4, and rev-vdW-DF2 in 2 if every adsorbate crowds every other), and wrongly in 3 of the 11 that didn't. It was off by 78 K (16%; +58 K) in 18 lowest reported temperatures of growth, against 47 K for guessing, and by 267 K (50%; +255 K) in 8 of decomposition, or 126 K (24%; +37 K) with graphite, against 86 K. Temperatures outside 50 to 650 °C count as those ends, and without graphite 9 of the 15 precursors didn't decompose below 650 °C. Most of the processes that grew the metal burn the ligands of Ru, Rh or Ir, and none confirms the model's growth from a chloride, or of a silicide or an aluminide. The model also missed our pass mark on published processes for Co, Cu, Ni, Pt, W and four nitrides, with no silicide or aluminide among them. They were listed beforehand, but the model was then changed after runs on closely related cycles, and a few weren't calculated. In rev-vdW-DF2 it grew the metal in 13 of 15 that did (7 if every adsorbate crowds every other, and 4 in RPBE), though two of those were only a Cu precursor's own decomposition. The count stayed at 13 until more of nitrogen's steps were added, which made it 14, but that came after these results had been seen, so the gain is no test. It grew the metal in just 2 of 12 more that had been set aside as poorer tests. It grew a conducting nitride in 2 of 10 that did, and only from 450 °C. Of 28 that gave an oxide, another nitride or nothing, it wrongly grew the conductor in 11 (4 with that crowding), and nothing in 14. With O₂ or O₃ as the only co-reactant, all 12 processes of Co, Cu, Ni and W really gave oxides, but it gave the metal in 7. It was off by a mean 122 K (23% of the absolute temperature; +89 K with its sign) in 11 lowest reported temperatures of growth, most of all on the nitrides, against 79 K for guessing their median. In 11 temperatures of decomposition, many only bounds and none on Cu or Ni, it was off by 264 K (51%; +264 K), or 135 K (26%; +84 K) with graphite, against 66 K. Those figures count as 650 °C the 2 that didn't grow below that, and the 7 that didn't decompose (1 with graphite)."], "members": [{"member": "Ir(100)", "note": "With shared crowding, 0 K. The precursor's own deposition leaves 100 K of rev-vdW-DF2's window if its carbon can also become graphite with no barrier. At 300 °C rev-vdW-DF2 favours solid C after Ir(MeCp)(cod), by 0.84 eV an atom; and IrO2 after O3, by 0.43 eV an atom. The model keeps such atoms on top, for another dose to remove, so a real film may be less pure, or that solid. The precursor's carbon has no sink in the model's main runs, so any that stays shuts the face, and limits the growth by assumption. A lack of deposition by the precursor alone, or a window's upper end, is therefore no sign that it's stable. In the other limit, if its carbon can also become graphite with no barrier, which may be too easy, the precursor alone first goes on depositing at 325 °C in rev-vdW-DF2. Only bare C atoms and chains become graphite, so any other fragments can jam the face, and delay that by over 100 K. IrO2 or IrO3 leaves as fast as its vapour pressure in the model allows at 325 to 650 °C in rev-vdW-DF2; 500 to 650 °C in r²SCAN+rVV10; 350 to 650 °C in optB88-vdW. That rate is an upper bound, and the pressure can be several powers of ten off, so any etching, onset or end of growth there is unsure. At 250 °C in r²SCAN+rVV10; 225 °C in optB88-vdW the cycles don't settle, but swing, and their mean is given. Such swings need the model's uniform layer, and may not be real. Up to 400 °C the film is etched as IrO3 in only some functionals (375 to 400 °C in rev-vdW-DF2; 400 °C in optB88-vdW; 50 to 400 °C in RPBE), so that may be their error. At 50 °C that gas's vapour pressure is about 1e-21 Pa in rev-vdW-DF2, 1e-30 Pa in r²SCAN+rVV10, 1e-22 Pa in optB88-vdW and 1e2 Pa in RPBE.", "rev-vdW-DF2": 150.0, "r²SCAN+rVV10": 175.0, "optB88-vdW": 175.0, "RPBE": 0.0}, {"member": "Ir(111)", "note": "With shared crowding, 0 K. At 350 °C rev-vdW-DF2 favours solid C after Ir(MeCp)(cod), by 0.85 eV an atom; and IrO2 after O3, by 0.95 eV an atom. The model keeps such atoms on top, for another dose to remove, so a real film may be less pure, or that solid. The precursor's carbon has no sink in the model's main runs, so any that stays shuts the face, and limits the growth by assumption. A lack of deposition by the precursor alone, or a window's upper end, is therefore no sign that it's stable. In the other limit, if its carbon can also become graphite with no barrier, which may be too easy, the precursor alone first goes on depositing at 400 °C in rev-vdW-DF2. Only bare C atoms and chains become graphite, so any other fragments can jam the face, and delay that by over 100 K. IrO2 or IrO3 leaves as fast as its vapour pressure in the model allows at 325 to 350 and 425 to 650 °C in rev-vdW-DF2; 500 to 650 °C in r²SCAN+rVV10; 325 to 650 °C in optB88-vdW. That rate is an upper bound, and the pressure can be several powers of ten off, so any etching, onset or end of growth there is unsure. Up to 400 °C the film is etched as IrO3 in only some functionals (400 °C in rev-vdW-DF2; 400 °C in optB88-vdW; 50 to 400 °C in RPBE), so that may be their error. At 50 °C that gas's vapour pressure is about 1e-21 Pa in rev-vdW-DF2, 1e-30 Pa in r²SCAN+rVV10, 1e-22 Pa in optB88-vdW and 1e2 Pa in RPBE. Near or below the simulated amounts of O*, DFT's layers rebuild the face or react, so their saturation is unsure, and a real face may go on reacting.", "rev-vdW-DF2": 100.0, "r²SCAN+rVV10": 100.0, "optB88-vdW": 100.0, "RPBE": 0.0}, {"member": "Ir(211)", "note": "With shared crowding, 0 K. The precursor's own deposition leaves 150 K of rev-vdW-DF2's window if its carbon can also become graphite with no barrier. At 300 °C rev-vdW-DF2 favours solid C after Ir(MeCp)(cod), by 0.86 eV an atom; and IrO2 after O3, by 1.06 eV an atom. The model keeps such atoms on top, for another dose to remove, so a real film may be less pure, or that solid. In the model all sites are alike, and each fragment and top has the best place that was found, so on this face every site can act as the step's edge, and the terraces have no paths of their own. As the precursor lands, a ligand already lets go of much of its hold on the metal, so its binding includes that, and its first barriers aren't those of the whole molecule. Whether a search finds such a form is partly chance, and can make similar precursors' binding differ by over 2 eV. The precursor's carbon has no sink in the model's main runs, so any that stays shuts the face, and limits the growth by assumption. A lack of deposition by the precursor alone, or a window's upper end, is therefore no sign that it's stable. In the other limit, if its carbon can also become graphite with no barrier, which may be too easy, the precursor alone first goes on depositing at 375 °C in rev-vdW-DF2. Only bare C atoms and chains become graphite, so any other fragments can jam the face, and delay that by over 100 K. IrO2 or IrO3 leaves as fast as its vapour pressure in the model allows at 325 and 400 to 650 °C in rev-vdW-DF2; 500 to 650 °C in r²SCAN+rVV10; 325 to 650 °C in optB88-vdW; 75 °C in RPBE. That rate is an upper bound, and the pressure can be several powers of ten off, so any etching, onset or end of growth there is unsure. At 275 °C in r²SCAN+rVV10; 200 °C in optB88-vdW the cycles don't settle, but swing, and their mean is given. Such swings need the model's uniform layer, and may not be real. Up to 400 °C the film is etched as IrO3 in only some functionals (400 °C in rev-vdW-DF2; 400 °C in optB88-vdW; 50 to 400 °C in RPBE), so that may be their error. At 50 °C that gas's vapour pressure is about 1e-21 Pa in rev-vdW-DF2, 1e-30 Pa in r²SCAN+rVV10, 1e-22 Pa in optB88-vdW and 1e2 Pa in RPBE. In rev-vdW-DF2 at 50 to 75, 125, 175 to 225 and 325 to 475 °C the cycles leave over 1.5 units of adsorbed oxide on each nm². It's crowded by its footprint, a rough rule on which the growth can depend strongly. Near or below the simulated amounts of O*, DFT's layers rebuild the face or react, so their saturation is unsure, and a real face may go on reacting.", "rev-vdW-DF2": 175.0, "r²SCAN+rVV10": 175.0, "optB88-vdW": 175.0, "RPBE": 0.0}], "agreement": {"margin": 25.0, "all methods but RPBE": {"on_each_member's_sign": {"agree": 3, "disagree": 0}, "on_each_pair's_order": {"agree": 2, "disagree": 0, "too_close_to_tell": 1}}, "all methods": {"on_each_member's_sign": {"agree": 0, "disagree": 0, "too_close_to_tell": 3}, "on_each_pair's_order": {"agree": 0, "disagree": 0, "too_close_to_tell": 3}}, "r²SCAN+rVV10 against rev-vdW-DF2": {"on_each_member's_sign": {"agree": 3, "disagree": 0}, "on_each_pair's_order": {"agree": 2, "disagree": 0, "too_close_to_tell": 1}, "mean_difference": 8.33, "mean_absolute_difference_as_percent_of_the_mean_size": 5.9, "mean_absolute_difference_in_changes_between_members_as_percent_of_their_mean_size": 33.3}, "optB88-vdW against rev-vdW-DF2": {"on_each_member's_sign": {"agree": 3, "disagree": 0}, "on_each_pair's_order": {"agree": 2, "disagree": 0, "too_close_to_tell": 1}, "mean_difference": 8.33, "mean_absolute_difference_as_percent_of_the_mean_size": 5.9, "mean_absolute_difference_in_changes_between_members_as_percent_of_their_mean_size": 33.3}, "RPBE against rev-vdW-DF2": {"on_each_member's_sign": {"agree": 0, "disagree": 0, "too_close_to_tell": 3}, "on_each_pair's_order": {"agree": 0, "disagree": 0, "too_close_to_tell": 3}, "mean_difference": -142.0, "mean_absolute_difference_as_percent_of_the_mean_size": 100.0, "mean_absolute_difference_in_changes_between_members_as_percent_of_their_mean_size": 100.0}}}]}